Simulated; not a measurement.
{"series": "Sn clusters on a free monolayer of MoS₂, with one top S in 16 missing", "what_changes": "the number of atoms", "about": "These values are gathered from the members' own records, and the series may have further members that aren't given here. A pair of members is compared in the methods that have both. The methods disagree on it if two put it in opposite orders, each by more than any stated margin, and it's otherwise too close to tell if one is within that margin. Signs are counted likewise. A percentage is null where the mean size is within the margin. Agreement between methods doesn't show that they're right.", "quantities": [{"quantity": "binding of the last atom, against a lone adatom, in eV", "methods_and_checks": ["Slab DFT in our DFT code, on the lowest flat and heaped clusters that a search with learned potentials and DFT found. Each semilocal method relaxed those, and any hybrid's or VASP's values are single points. A positive binding is a gain. One that breaks or much stretches a bond of the slab counts as reacted, and is used only where no other was found, or where most clusters react. A cluster is heaped if an atom sits on top of others, or stands over 1.2 Å above one and clearly further from the slab, so an upright one counts. Any other is called flat, and can be tilted, puckered or even three-dimensional. Either may be a saddle. This method missed our own marks against measurements. In r²SCAN+rVV10, dimers' binding on metals had a median error of 47% (0.09 eV; always guessing the measured median gives 34%), too strong in 6 of 14, with the right sign in 10 of 11 changes over 0.1 eV. Lone atoms' binding, nearly all on metals, had a median error of 26% (0.53 eV; always guessing the measured median gives 15%), too strong in 21 of 26, with the right sign in 48 of 62 changes over 0.1 eV. Whether the flat cluster of six is the lower gave the observed wetting in 50 of 59 pairs, and wrongly said 'wets' in 9 and 'does not wet' in 0, while guessing that metals alone are wetted gets 50. No nitride, silica or passivated face was among these. The search can miss a form's lowest cluster, and the slab, its mesh or a sheet's cell can be too small. A search of twice the effort from another seed, on 25 random pairs whose surface mostly stays intact, ended over 0.1 eV lower for 8 of 129 structures and as much higher for 1 (by at most 1.2 eV, or 11% of that one's binding against free atoms). It found 6 forms that the first hadn't, and missed 3. With a denser mesh (and a metal one layer thicker) or a wider sheet, the binding per atom of 12 clusters of four against free atoms moved by at most 0.09 eV (2%). Heaped less flat moved by at most 0.11 eV (10% of its mean size), but for one case whose new search missed the lowest heap, by 2.0 eV."], "members": [{"member": "2 atoms", "note": "The lone adatom sits in the cell's one vacancy, so a binding against lone adatoms or smaller clusters sets one cluster on one vacancy against parts that each have their own. It's far weaker than the binding of an atom that arrives over the perfect sheet, and a negative value doesn't mean that the atoms repel. Its flat form's atoms differ in height by 1.4 Å, so that form isn't a level layer. Its own record lists doubts.", "r²SCAN+rVV10": -0.67, "PBEsol": -0.4, "rev-vdW-DF2": -0.56, "HSE06+D3(BJ)": -0.81}, {"member": "3 atoms", "note": "The lone adatom sits in the cell's one vacancy, so a binding against lone adatoms or smaller clusters sets one cluster on one vacancy against parts that each have their own. It's far weaker than the binding of an atom that arrives over the perfect sheet, and a negative value doesn't mean that the atoms repel. Its flat form's atoms differ in height by 1.8 Å, so that form isn't a level layer. Its own record lists doubts.", "r²SCAN+rVV10": -0.9, "PBEsol": -0.9, "rev-vdW-DF2": -0.78}, {"member": "4 atoms", "note": "The lone adatom sits in the cell's one vacancy, so a binding against lone adatoms or smaller clusters sets one cluster on one vacancy against parts that each have their own. It's far weaker than the binding of an atom that arrives over the perfect sheet, and a negative value doesn't mean that the atoms repel. Its flat form's atoms differ in height by 2.0 Å, so that form isn't a level layer. Its own record lists doubts.", "r²SCAN+rVV10": -0.42, "PBEsol": -0.45, "rev-vdW-DF2": -0.35}, {"member": "5 atoms", "note": "The lone adatom sits in the cell's one vacancy, so a binding against lone adatoms or smaller clusters sets one cluster on one vacancy against parts that each have their own. It's far weaker than the binding of an atom that arrives over the perfect sheet, and a negative value doesn't mean that the atoms repel. Its flat form's atoms differ in height by 2.1 Å, so that form isn't a level layer. Its own record lists doubts.", "r²SCAN+rVV10": 0.25, "PBEsol": 0.12, "rev-vdW-DF2": 0.19}, {"member": "6 atoms", "note": "The lone adatom sits in the cell's one vacancy, so a binding against lone adatoms or smaller clusters sets one cluster on one vacancy against parts that each have their own. It's far weaker than the binding of an atom that arrives over the perfect sheet, and a negative value doesn't mean that the atoms repel. Its flat form's atoms differ in height by 2.0 Å, so that form isn't a level layer. Its own record lists doubts.", "r²SCAN+rVV10": -0.82, "PBEsol": -0.62, "rev-vdW-DF2": -0.68}], "agreement": {"margin": 0.05, "all methods": {"on_each_member's_sign": {"agree": 5, "disagree": 0}, "on_each_pair's_order": {"agree": 9, "disagree": 0, "too_close_to_tell": 1}}, "PBEsol against r²SCAN+rVV10": {"on_each_member's_sign": {"agree": 5, "disagree": 0}, "on_each_pair's_order": {"agree": 9, "disagree": 0, "too_close_to_tell": 1}, "mean_difference": 0.062, "mean_absolute_difference_as_percent_of_the_mean_size": 20.6, "mean_absolute_difference_in_changes_between_members_as_percent_of_their_mean_size": 38.1}, "rev-vdW-DF2 against r²SCAN+rVV10": {"on_each_member's_sign": {"agree": 5, "disagree": 0}, "on_each_pair's_order": {"agree": 10, "disagree": 0}, "mean_difference": 0.076, "mean_absolute_difference_as_percent_of_the_mean_size": 16.3, "mean_absolute_difference_in_changes_between_members_as_percent_of_their_mean_size": 16.7}}}, {"quantity": "heaped less flat, for the whole cluster (positive if flat is lower), in eV", "methods_and_checks": ["Slab DFT in our DFT code, on the lowest flat and heaped clusters that a search with learned potentials and DFT found. Each semilocal method relaxed those, and any hybrid's or VASP's values are single points. A positive binding is a gain. One that breaks or much stretches a bond of the slab counts as reacted, and is used only where no other was found, or where most clusters react. A cluster is heaped if an atom sits on top of others, or stands over 1.2 Å above one and clearly further from the slab, so an upright one counts. Any other is called flat, and can be tilted, puckered or even three-dimensional. Either may be a saddle. This method missed our own marks against measurements. In r²SCAN+rVV10, dimers' binding on metals had a median error of 47% (0.09 eV; always guessing the measured median gives 34%), too strong in 6 of 14, with the right sign in 10 of 11 changes over 0.1 eV. Lone atoms' binding, nearly all on metals, had a median error of 26% (0.53 eV; always guessing the measured median gives 15%), too strong in 21 of 26, with the right sign in 48 of 62 changes over 0.1 eV. Whether the flat cluster of six is the lower gave the observed wetting in 50 of 59 pairs, and wrongly said 'wets' in 9 and 'does not wet' in 0, while guessing that metals alone are wetted gets 50. No nitride, silica or passivated face was among these. The search can miss a form's lowest cluster, and the slab, its mesh or a sheet's cell can be too small. A search of twice the effort from another seed, on 25 random pairs whose surface mostly stays intact, ended over 0.1 eV lower for 8 of 129 structures and as much higher for 1 (by at most 1.2 eV, or 11% of that one's binding against free atoms). It found 6 forms that the first hadn't, and missed 3. With a denser mesh (and a metal one layer thicker) or a wider sheet, the binding per atom of 12 clusters of four against free atoms moved by at most 0.09 eV (2%). Heaped less flat moved by at most 0.11 eV (10% of its mean size), but for one case whose new search missed the lowest heap, by 2.0 eV."], "members": [{"member": "3 atoms", "note": "Its flat form's atoms differ in height by 1.8 Å, so that form isn't a level layer. Its own record lists doubts.", "r²SCAN+rVV10": 0.28, "PBEsol": 0.42, "rev-vdW-DF2": 0.36}, {"member": "4 atoms", "note": "Its flat form's atoms differ in height by 2.0 Å, so that form isn't a level layer. Its own record lists doubts.", "r²SCAN+rVV10": 0.16, "PBEsol": 0.33, "rev-vdW-DF2": 0.25, "HSE06+D3(BJ)": 0.33}, {"member": "5 atoms", "note": "Its flat form's atoms differ in height by 2.1 Å, so that form isn't a level layer. Its own record lists doubts.", "r²SCAN+rVV10": -0.72, "PBEsol": -0.64, "rev-vdW-DF2": -0.59}, {"member": "6 atoms", "note": "Its flat form's atoms differ in height by 2.0 Å, so that form isn't a level layer. Its own record lists doubts.", "r²SCAN+rVV10": -0.91, "PBEsol": -0.99, "rev-vdW-DF2": -0.8, "HSE06+D3(BJ)": -0.66}], "agreement": {"margin": 0.05, "all methods": {"on_each_member's_sign": {"agree": 4, "disagree": 0}, "on_each_pair's_order": {"agree": 6, "disagree": 0}}, "PBEsol against r²SCAN+rVV10": {"on_each_member's_sign": {"agree": 4, "disagree": 0}, "on_each_pair's_order": {"agree": 6, "disagree": 0}, "mean_difference": 0.0775, "mean_absolute_difference_as_percent_of_the_mean_size": 22.7, "mean_absolute_difference_in_changes_between_members_as_percent_of_their_mean_size": 18.2}, "rev-vdW-DF2 against r²SCAN+rVV10": {"on_each_member's_sign": {"agree": 4, "disagree": 0}, "on_each_pair's_order": {"agree": 6, "disagree": 0}, "mean_difference": 0.102, "mean_absolute_difference_as_percent_of_the_mean_size": 19.8, "mean_absolute_difference_in_changes_between_members_as_percent_of_their_mean_size": 3.8}, "HSE06+D3(BJ) against r²SCAN+rVV10": {"on_each_member's_sign": {"agree": 2, "disagree": 0}, "on_each_pair's_order": {"agree": 1, "disagree": 0}, "mean_difference": 0.21, "mean_absolute_difference_as_percent_of_the_mean_size": 39.3, "mean_absolute_difference_in_changes_between_members_as_percent_of_their_mean_size": 7.5}}}]}